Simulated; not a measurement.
{"formula": "Ba5RhSb2", "space_group": "Pbam", "property": "orbital make-up of the electronic states", "method": {"name": "r²SCAN+rVV10, with Löwdin's projections of the states", "program": "our DFT code", "known_error": "In our tests on 61 crystals, our DFT code and VASP agreed within 0.05 eV on a centre and 1 point on a share nine times in ten, but another choice of orbitals often changes a share by 10 to 60% of itself, and typically moves a centre by 0.1 eV, or by 0.3 for an early metal's d and 0.7 for a metal's p."}, "notes": ["Our DFT code projects the states on free atoms' orbitals, made orthogonal by Löwdin's method, and our own script averages over energy, so counts and shares are approximate.", "A shell's centre is the mean energy of the middle 80% of its filled states, over all its element's atoms, and its marks are the means around their 10% and 90% points. Its count includes its share of the bonds, so a formally empty shell has one too.", "Energies are from the Fermi level, and states are counted down to −12 eV, or −17 for Ba 5p, Sb 5s and Sb 5p. A shell may have gaps between its marks, so its centre is a mean and needn't be a level. Weight in a distant band can pull a mark far out, and the centre too.", "Densities of states are of both spins, and are converged to about 5%, except beside narrow peaks and in dips. Those at the Fermi level are averaged over about 0.1 eV, so beside a steep edge they take in its tail.", "The rest of the states lies in shells that aren't named, such as most elements' outer s, or in no orbital, as between the atoms. Most metals' empty p shells aren't projected on, so their neighbours' counts and shares take in part of that weight.", "The empty d shell of Ba is projected on for the shares, and not for the counts.", "The d shell of Ba is wide enough to take in part of the neighbours' states, so its weight at the Fermi level can be too high.", "These states are calculated without spin–orbit coupling, which would split Ba 5p and Sb 5p."], "values": {"filled_shells": {"Ba 5p": {"electrons_per_atom": 6.0, "centre_eV": -14.17, "lower_mark_eV": -14.7, "upper_mark_eV": -13.9}, "Rh 4d": {"electrons_per_atom": 9.1, "centre_eV": -1.9, "lower_mark_eV": -2.2, "upper_mark_eV": -1.6}, "Sb 5s": {"electrons_per_atom": 1.8, "centre_eV": -8.67, "lower_mark_eV": -8.9, "upper_mark_eV": -8.5}, "Sb 5p": {"electrons_per_atom": 4.9, "centre_eV": -1.88, "lower_mark_eV": -2.6, "upper_mark_eV": -1.3}}, "states_at_the_fermi_level_per_eV_per_atom": 0.2, "mean_states_per_eV_per_atom_in_ranges_from_the_fermi_level": {"−1.5 to 0 eV": 0.41, "−0.3 to 0 eV": 0.19, "0 to 0.3 eV": 0.31, "0 to 1.5 eV": 0.84}, "shares_at_the_fermi_level_percent": {"Ba 5d": 70, "Rh 4d": 6, "Sb 5p": 3, "the rest": 21}, "states_at_the_fermi_level_per_eV_per_atom_of_its_element": {"Ba 5d": 0.22, "Rh 4d": 0.091, "Sb 5s": 0.001, "Sb 5p": 0.024}}, "structure": {"cell": {"a": 8.861, "b": 13.639, "c": 5.084}, "sites": [["Ba", "2a", 0, 0, 0], ["Ba", "4g", 0.1373, 0.303, 0], ["Ba", "4h", 0.1864, 0.5739, 0.5], ["Rh", "2c", 0, 0.5, 0], ["Sb", "4h", 0.0738, 0.8301, 0.5]], "relaxed_in": "r²SCAN+rVV10", "starting_structure": "a guess, made by putting other elements into another crystal's structure, and relaxing or resizing it with learned potentials"}, "ground_state": {"method": "r²SCAN+rVV10", "program": "our DFT code", "energy_above_hull_meV_per_atom": 0, "magnetic_order": "none"}, "notes_on_the_results": {"notes": ["Within 1.5 eV of the Fermi level the density of states, per eV and atom and averaged over about 0.1 eV, is highest (1.70) at the lower end of that range. Within 1.5 eV of the Fermi level it is lowest (0.029) at −0.90 eV."]}, "run_times": {"this_property": ["Our DFT code, r²SCAN+rVV10 single point with density of states, 2 runs (16 atoms, 84 k-points, 520-point k-mesh for the density of states): 69 to 78 s each on 16 vCPUs (AMD EPYC).", "Of these, the runs added for the analysis of the shells (methods run: r²SCAN+rVV10) used 18 vCPU-minutes.", "Of these, the runs added for the analysis of the Fermi level (methods run: r²SCAN+rVV10) used 21 vCPU-minutes.", "A calculation may also rest on runs that weren't added for it."]}}